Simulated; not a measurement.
{"material": "Fm-3m GeTe(100) on P4₂/mnm MgF₂(100)", "family": "junctions of semiconductors and insulators", "design": {"substrate": "MgF2", "film": "GeTe Fm-3m", "fit": 1}, "method": "One abrupt interface between two stoichiometric slabs in vacuum, at 0 K, with the film strained to the substrate. Indices are on the axes of each space group's standard setting. Each crystal was relaxed beforehand in r²SCAN+rVV10 in VASP. The learned potential PET-MAD ranked its faces and endings, and with D3 chose the arrangement, and but for magnetic metals and some other magnets set the film's thinning and inner displacements and each slab's far face, which DFT holds as they are. r²SCAN+rVV10 in our DFT code (PAW, 480 eV, dipole correction) relaxed up to 6 Å on each side of the interface, and the same atoms of each slab alone, for up to three pairs of endings. The values are those of the pair with the highest work of separation less the cost of its two cuts, which is the potential's less what the bare slabs gain in DFT. Band edges are those of the unstrained bulk crystals in HSE06, plus any spin–orbit shift from r²SCAN in VASP, lined up by the atoms' potentials in each slab's middle, and followed to the interface along any field there.", "check_against_measurements": {"summary": "The valence offsets were compared with published measurements on 103 pairs, whatever face was measured, and the conduction offsets on 40, many of them derived from measured gaps. They were 0.91 and 0.93 eV off (root mean square). Half of the valence offsets were within 0.38 eV, but 19 missed by over 1 eV, and the worst by 3.9 eV. Sorted afterwards, those with a face that is said to be made neutral by a partly filled plane, or with a warning of a field, did no better than predicting no change, and those with a gap of over 6 eV were about 1.2 eV off. The work and the dipole are unchecked. About a fifth of the library was added after this comparison: most of its magnets, ordered alloys and semimetals, every crystal of over 24 atoms, and those with Pr, Nd or a noble gas.", "properties": {"valence offset": {"bar": "missed, with a mean error in a change of 0.92 eV, against a bar of 0.35 and 1.76 for predicting no change", "least_change_taken_as_resolved": "0.95 eV"}, "conduction offset": {"bar": "missed, with a mean error in a change of 0.70 eV, against a bar of 0.35 and 1.42 for predicting no change", "least_change_taken_as_resolved": "0.95 eV"}}}, "known_limit": "Our DFT code often warns that a k-mesh, which is shifted off Γ, lacks the crystal's symmetry. For 107 bulk crystals with that warning, the HSE06 gaps were within 0.1 eV of VASP's. Its effect on the slabs is untested.", "warnings": ["Spin–orbit coupling may close or invert GeTe's gap, which these edges don't allow for, so they may be out by a few tenths of an eV.", "Nothing tests how far the two crystals would react in time, or whether this interface could be grown. Other faces, endings or oxygen contents can give very different values."], "substrate": {"formula": "MgF2", "space_group": "P4_2/mnm", "lattice_lengths_A": [4.586, 4.586, 3.027], "face": "(100)", "cells_in_the_ending": 1, "outer_planes_before_relaxing": "F, Mg at 0.9 Å, F at 1.8 Å, F at 2.3 Å", "on_the_relaxed_bare_face": "each element's outermost atom lies at a depth of 0.0 Å for F and 1.0 Å for Mg", "hse06_gap_eV": 9.63, "r2scan_rvv10_gap_without_spin_orbit_coupling_eV": 8.14, "spin_orbit_coupling_included": false, "bare_ionisation_energy_eV": 11.62, "bare_electron_affinity_eV": 1.98}, "film": {"formula": "GeTe", "space_group": "Fm-3m", "lattice_lengths_A": [5.945, 5.945, 5.945], "face": "(100)", "cells_in_the_ending": 1, "outer_planes_before_relaxing": "GeTe, GeTe at 3.0 Å", "on_the_relaxed_bare_face": "each element's outermost atom lies at a depth of 0.0 Å for Te and 0.2 Å for Ge", "note": "The lattice lengths are the unstrained crystal's, and the bare levels the strained film's.", "hse06_gap_eV": 0.28, "r2scan_rvv10_gap_without_spin_orbit_coupling_eV": 0.12, "spin_orbit_coupling_included": true, "bare_ionisation_energy_eV": 4.4, "bare_electron_affinity_eV": 4.12}, "fit": "3 cells of GeTe(100) on 4 of MgF₂(100), with [001] along [001], in 55.5 Å² and 144 atoms; the film is strained by +2.9% and +1.8% in the plane and +0.0% along its normal", "values": {"valence_offset_eV": 6.88, "conduction_offset_eV": -2.47, "work_of_separation_J_per_m2": 0.23, "shortest_distance_across_A": 3.23, "interface_dipole_eV": -0.33, "alignment": "straddling (type I), with the lower conduction edge in GeTe and the higher valence edge in GeTe"}, "standard_errors": {}, "definitions": {"valence_offset_eV": "The film's valence edge less the substrate's.", "conduction_offset_eV": "The film's conduction edge less the substrate's.", "work_of_separation_J_per_m2": "The energy to part the interface into two relaxed slabs, with the film still strained.", "shortest_distance_across_A": "The shortest distance between an atom of the substrate and one of the film.", "interface_dipole_eV": "How far joining raises the film's levels against the substrate's, from where a common vacuum level puts them."}, "search": ["the learned potential PET-MAD, with D3's dispersion, relaxed 32 placings, and has a work of separation of 0.25 J/m² for this one", "MgF₂ ends, before relaxing and in one cell of its face, in F, Mg at 0.9 Å, F at 1.8 Å, F at 2.3 Å", "GeTe ends, before relaxing and in one cell of its face, in GeTe, GeTe at 3.0 Å"], "other_endings": [], "bonding": "shortest distance across 3.23 Å (Ge–F, the film's atom first); contacts within 1.17 times their covalent radii and 0.7 Å of both atoms' shortest: none", "structure": {"cell_A": [[-6.053, 0.0, 0.0], [-3.027, -9.173, 0.0], [0.0, 0.0, 56.0]], "symbols": "F Mg F F Mg F F Mg F F Mg F F Mg F F Mg F F Mg F F Mg F F Mg F F Mg F F Mg F F Mg F F Mg F F Mg F F Mg F F Mg F F Mg F F Mg F F Mg F F Mg F F Mg F F Mg F F Mg F F Mg F F Mg F F Mg F F Mg F F Mg F F Mg F F Mg F F Mg F F Mg F Ge Te Ge Te Ge Te Ge Te Ge Te Ge Te Ge Te Ge Te Ge Te Ge Te Ge Te Ge Te Ge Te Ge Te Ge Te Ge Te Ge Te Ge Te Ge Te Ge Te Ge Te Ge Te Ge Te Ge Te", "substrate_atoms": 96, "positions_from_the_learned_potential_A": [[-6.05, -2.95, 7.02], [-4.54, -2.35, 8.0], [-6.05, -1.28, 8.85], [-4.54, -3.63, 9.46], [-6.05, -4.58, 10.34], [-4.54, -0.93, 11.23], [-6.05, -3.21, 11.75], [-4.54, -2.29, 12.65], [-6.05, -1.39, 13.56], [-4.54, -3.68, 14.04], [-6.05, -4.59, 14.94], [-4.54, -0.9, 15.85], [-6.05, -3.2, 16.33], [-4.54, -2.29, 17.24], [-6.05, -1.39, 18.14], [-4.54, -3.68, 18.62], [-6.05, -4.59, 19.53], [-4.54, -0.91, 20.45], [-6.05, -3.23, 20.97], [-4.54, -2.3, 21.83], [-6.05, -1.35, 22.73], [-4.53, -3.57, 23.34], [-6.04, -4.62, 24.17], [-4.56, -0.62, 25.19], [-3.03, -2.95, 7.02], [-1.51, -2.35, 8.0], [-3.03, -1.28, 8.85], [-1.51, -3.63, 9.46], [-3.03, -4.58, 10.34], [-1.51, -0.93, 11.23], [-3.03, -3.21, 11.75], [-1.51, -2.29, 12.65], [-3.03, -1.39, 13.56], [-1.51, -3.68, 14.04], [-3.03, -4.59, 14.94], [-1.51, -0.9, 15.85], [-3.03, -3.2, 16.33], [-1.51, -2.29, 17.24], [-3.03, -1.39, 18.14], [-1.51, -3.68, 18.62], [-3.03, -4.59, 19.53], [-1.51, -0.91, 20.45], [-3.02, -3.23, 20.97], [-1.51, -2.29, 21.83], [-3.03, -1.36, 22.74], [-1.51, -3.57, 23.34], [-3.02, -4.64, 24.16], [-1.5, -0.69, 25.14], [-6.05, -7.53, 7.02], [-4.54, -6.94, 8.0], [-6.05, -5.86, 8.85], [-4.54, -8.22, 9.46], [-6.05, -9.17, 10.34], [-4.54, -5.51, 11.23], [-6.05, -7.8, 11.75], [-4.54, -6.88, 12.65], [-6.05, -5.97, 13.56], [-4.54, -8.27, 14.04], [-3.03, 0.0, 14.94], [-4.54, -5.49, 15.85], [-6.05, -7.78, 16.33], [-4.54, -6.88, 17.24], [-6.05, -5.97, 18.14], [-4.54, -8.27, 18.62], [-3.03, 0.0, 19.53], [-4.54, -5.5, 20.45], [-6.05, -7.81, 20.97], [-4.54, -6.87, 21.83], [-6.05, -5.93, 22.74], [-4.55, -8.15, 23.34], [-3.03, -0.06, 24.17], [-4.53, -5.24, 25.17], [-3.03, -7.53, 7.02], [-7.57, -6.94, 8.0], [-3.03, -5.86, 8.85], [-7.57, -8.22, 9.46], [-3.03, -9.17, 10.34], [-7.57, -5.51, 11.23], [-3.03, -7.8, 11.75], [-7.57, -6.88, 12.65], [-3.03, -5.97, 13.56], [-7.57, -8.27, 14.04], [0.0, 0.0, 14.94], [-7.57, -5.49, 15.85], [-3.03, -7.78, 16.33], [-7.57, -6.88, 17.24], [-3.03, -5.97, 18.14], [-7.57, -8.27, 18.62], [0.0, 0.0, 19.53], [-7.57, -5.5, 20.45], [-3.03, -7.81, 20.97], [-7.56, -6.87, 21.83], [-3.02, -5.95, 22.74], [-7.56, -8.16, 23.33], [-6.06, -0.04, 24.14], [-7.56, -5.22, 25.18], [-2.99, -6.41, 48.83], [-5.81, -6.67, 48.98], [-5.99, -6.45, 46.17], [-2.79, -6.66, 46.07], [-2.89, -6.54, 42.94], [-5.91, -6.54, 42.94], [-5.91, -6.54, 39.97], [-2.89, -6.54, 39.97], [-2.89, -6.54, 37.0], [-5.91, -6.54, 37.0], [-5.91, -6.54, 34.03], [-2.89, -6.54, 34.03], [-3.03, -6.45, 30.75], [-5.85, -6.67, 30.85], [-6.1, -6.34, 28.07], [-2.79, -6.71, 27.97], [-2.99, -0.29, 48.83], [-5.81, -0.56, 48.98], [-5.99, -0.34, 46.17], [-2.79, -0.55, 46.07], [-2.89, -0.42, 42.94], [-5.91, -0.42, 42.94], [-5.91, -0.42, 39.97], [-2.89, -0.42, 39.97], [-2.89, -0.42, 37.0], [-5.91, -0.42, 37.0], [-5.91, -0.42, 34.03], [-2.89, -0.42, 34.03], [-2.76, -0.32, 30.83], [-5.95, -0.55, 30.92], [-5.67, -0.31, 28.14], [-2.91, -0.55, 28.07], [-6.02, -3.35, 48.83], [-2.78, -3.61, 48.98], [-2.96, -3.4, 46.17], [-5.81, -3.6, 46.07], [-5.91, -3.48, 42.94], [-2.89, -3.48, 42.94], [-2.89, -3.48, 39.97], [-5.91, -3.48, 39.97], [-5.91, -3.48, 37.0], [-2.89, -3.48, 37.0], [-2.89, -3.48, 34.03], [-5.91, -3.48, 34.03], [-5.87, -3.37, 30.8], [-3.03, -3.6, 30.86], [-2.82, -3.3, 28.11], [-6.11, -3.57, 27.97]], "relaxed_positions_A": [[-6.05, -2.95, 7.02], [-4.54, -2.35, 8.0], [-6.05, -1.28, 8.85], [-4.54, -3.63, 9.46], [-6.05, -4.58, 10.34], [-4.54, -0.93, 11.23], [-6.05, -3.21, 11.75], [-4.54, -2.29, 12.65], [-6.05, -1.39, 13.56], [-4.54, -3.68, 14.04], [-6.05, -4.59, 14.94], [-4.54, -0.9, 15.85], [-6.05, -3.2, 16.33], [-4.54, -2.29, 17.24], [-6.05, -1.39, 18.14], [-4.54, -3.68, 18.62], [-6.05, -4.59, 19.53], [-4.54, -0.93, 20.42], [-6.05, -3.23, 20.97], [-4.54, -2.29, 21.85], [-6.05, -1.32, 22.69], [-4.53, -3.55, 23.36], [-6.05, -4.62, 24.2], [-4.55, -0.7, 25.11], [-3.03, -2.95, 7.02], [-1.51, -2.35, 8.0], [-3.03, -1.28, 8.85], [-1.51, -3.63, 9.46], [-3.03, -4.58, 10.34], [-1.51, -0.93, 11.23], [-3.03, -3.21, 11.75], [-1.51, -2.29, 12.65], [-3.03, -1.39, 13.56], [-1.51, -3.68, 14.04], [-3.03, -4.59, 14.94], [-1.51, -0.9, 15.85], [-3.03, -3.2, 16.33], [-1.51, -2.29, 17.24], [-3.03, -1.39, 18.14], [-1.51, -3.68, 18.62], [-3.03, -4.59, 19.53], [-1.51, -0.93, 20.42], [-3.02, -3.23, 20.97], [-1.51, -2.29, 21.86], [-3.03, -1.32, 22.7], [-1.51, -3.55, 23.36], [-3.02, -4.65, 24.18], [-1.49, -0.77, 25.06], [-6.05, -7.53, 7.02], [-4.54, -6.94, 8.0], [-6.05, -5.86, 8.85], [-4.54, -8.22, 9.46], [-6.05, -9.17, 10.34], [-4.54, -5.51, 11.23], [-6.05, -7.8, 11.75], [-4.54, -6.88, 12.65], [-6.05, -5.97, 13.56], [-4.54, -8.27, 14.04], [-3.03, 0.0, 14.94], [-4.54, -5.49, 15.85], [-6.05, -7.78, 16.33], [-4.54, -6.88, 17.24], [-6.05, -5.97, 18.14], [-4.54, -8.27, 18.62], [-3.03, 0.0, 19.53], [-4.54, -5.51, 20.42], [-6.05, -7.81, 20.96], [-4.54, -6.86, 21.86], [-6.05, -5.89, 22.71], [-4.54, -8.13, 23.36], [-3.02, -0.06, 24.18], [-4.54, -5.32, 25.1], [-3.03, -7.53, 7.02], [-7.57, -6.94, 8.0], [-3.03, -5.86, 8.85], [-7.57, -8.22, 9.46], [-3.03, -9.17, 10.34], [-7.57, -5.51, 11.23], [-3.03, -7.8, 11.75], [-7.57, -6.88, 12.65], [-3.03, -5.97, 13.56], [-7.57, -8.27, 14.04], [0.0, 0.0, 14.94], [-7.57, -5.49, 15.85], [-3.03, -7.78, 16.33], [-7.57, -6.88, 17.24], [-3.03, -5.97, 18.14], [-7.57, -8.27, 18.62], [0.0, 0.0, 19.53], [-7.57, -5.51, 20.42], [-3.03, -7.81, 20.97], [-7.56, -6.86, 21.85], [-3.02, -5.91, 22.7], [-7.56, -8.14, 23.35], [-6.05, -0.05, 24.15], [-7.56, -5.32, 25.11], [-3.03, -6.48, 48.71], [-5.85, -6.75, 48.86], [-6.03, -6.53, 46.05], [-2.83, -6.74, 45.95], [-2.93, -6.61, 42.82], [-5.95, -6.61, 42.82], [-5.95, -6.61, 39.85], [-2.93, -6.61, 39.85], [-2.93, -6.61, 36.88], [-5.95, -6.61, 36.88], [-5.95, -6.61, 33.9], [-2.93, -6.61, 33.9], [-3.05, -6.43, 30.72], [-5.92, -6.67, 30.82], [-6.15, -6.33, 28.04], [-2.85, -6.74, 27.91], [-3.03, -0.37, 48.71], [-5.85, -0.63, 48.86], [-6.03, -0.41, 46.05], [-2.83, -0.62, 45.95], [-2.93, -0.5, 42.82], [-5.95, -0.5, 42.82], [-5.95, -0.5, 39.85], [-2.93, -0.5, 39.85], [-2.93, -0.5, 36.88], [-5.95, -0.5, 36.88], [-5.95, -0.5, 33.9], [-2.93, -0.5, 33.9], [-2.75, -0.31, 30.78], [-5.93, -0.55, 30.88], [-5.66, -0.33, 28.12], [-2.88, -0.54, 28.01], [-6.06, -3.42, 48.71], [-2.82, -3.69, 48.86], [-3.0, -3.47, 46.05], [-5.85, -3.68, 45.95], [-5.95, -3.55, 42.82], [-2.93, -3.55, 42.82], [-2.93, -3.55, 39.85], [-5.95, -3.55, 39.85], [-5.95, -3.55, 36.88], [-2.93, -3.55, 36.88], [-2.93, -3.55, 33.9], [-5.95, -3.55, 33.9], [-5.88, -3.36, 30.77], [-3.02, -3.61, 30.8], [-2.82, -3.29, 28.04], [-6.1, -3.57, 27.89]], "largest_force_eV_per_A": 0.061}, "run_times": ["structure search with the learned potential PET-MAD and D3 (144 atoms): 184 s on 16 vCPUs (AMD EPYC).", "r²SCAN+rVV10 potentials and edges of a bulk crystal in our DFT code, 2 runs (2 to 6 atoms): 3 s each on 16 vCPUs (AMD EPYC).", "HSE06 band edges of a bulk crystal in our DFT code, 2 runs (2 to 6 atoms): 5 s each on 16 vCPUs (AMD EPYC, Intel Xeon).", "r²SCAN+rVV10 relaxation of a slab in our DFT code, 3 runs (48 to 144 atoms): 70 to 706 s each on 16 vCPUs (AMD EPYC, Intel Xeon).", "r²SCAN+rVV10 single point of a slab in our DFT code, 3 runs (48 to 144 atoms): 37 to 118 s each on 16 vCPUs (AMD EPYC, Intel Xeon)."]}